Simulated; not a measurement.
{"formula": "K4HfS4", "space_group": "P-1", "property": "Bader charges", "method": {"name": "r²SCAN+rVV10, with Bader's analysis of the density", "program": "our DFT code", "known_error": "In our tests on over 100 crystals, our DFT code's and VASP's mean charges of an element differed by 0.01 e in the median, and by about 0.3 e at most, in perchlorates, where our DFT code's match a calculation with all the electrons."}, "notes": ["A Bader charge is not an oxidation state: in a salt it's usually smaller, and in an alloy it also counts how the atoms share the space.", "Our own script averages the atoms' charges, and gives any maximum of the density on a bond between two like atoms of a non-metal or metalloid to those atoms.", "The values leave out spin–orbit coupling.", "The remaining notes are on the crystal's structure and ground state.", "The gap in r²SCAN+rVV10 is typically 20 to 30% too narrow, by our tests."], "values": {"mean_charges_e": {"K": 0.82, "Hf": 2.09, "S": -1.34}, "mean_basin_volumes_Å3": {"K": 22.6, "Hf": 15.2, "S": 41.7}}, "structure": {"cell": {"a": 7.538, "b": 7.901, "c": 10.595, "alpha": 74.2, "beta": 82.62, "gamma": 68.95}, "sites": [["K", "2i", 0.2114, 0.0074, 0.0612], ["K", "2i", 0.2153, 0.7201, 0.443], ["K", "2i", 0.2797, 0.5391, 0.8612], ["K", "2i", 0.2708, 0.0488, 0.652], ["Hf", "2i", 0.2397, 0.3457, 0.2548], ["S", "2i", 0.0453, 0.1531, 0.3196], ["S", "2i", 0.0458, 0.6664, 0.1707], ["S", "2i", 0.4226, 0.3153, 0.4306], ["S", "2i", 0.4715, 0.2209, 0.0987]], "relaxed_in": "r²SCAN+rVV10", "starting_structure": "a guess, made by putting other elements into another crystal's structure, and relaxing or resizing it with learned potentials"}, "ground_state": {"method": "r²SCAN+rVV10", "program": "our DFT code", "energy_above_hull_meV_per_atom": 0, "magnetic_order": "none"}, "notes_on_the_results": {"notes": ["The basins leave out 4% of the cell, where the density is under 0.001 electrons per bohr³."]}, "run_times": {"this_property": ["Our DFT code, r²SCAN+rVV10 single point with Bader charges (18 atoms, 75 k-points): 23 s on 16 vCPUs (AMD EPYC)."]}}